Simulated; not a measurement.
{"reaction": "TiI4 + Si2H6 → Ti(SiH3)I3 + SiH3I", "what": "Silylation in the gas: I on Ti changes places with SiH3 on the Si of Si2H6.", "about": "One reaction of two uncharged molecules in the gas. The first is a precursor for atomic layer or chemical vapour deposition, a fragment of one or the product of its earlier exchanges, and the other a co-reactant, etchant, by-product or radical that it may meet. Such reactions run where doses overlap, and are only analogues of those on a surface. The reaction was listed by rule, so the same pair may react faster in another way, and its molecules may never have been made. Each is taken as a monomer, though some, such as BH3 and many of Al's, dimerise. Formulas show which atoms are joined, and no multiple bonds.", "method": {"program": "PySCF 2.15.1, in Gaussian basis sets with density fitting. Elements beyond Kr have scalar-relativistic core potentials, and lighter ones no relativity.", "search": "The learned potential OrbMol-v2 searched each molecule's shapes, conformers and spins. It sought the path from random guesses with the bonds half made, and by drawing the free molecules together, and followed each saddle down on both sides. Isomers of one complex are taken to interconvert freely.", "structures": "The lowest few forms of each molecule and the lowest path's saddles were relaxed in ωB97X-D3(BJ), in def2-TZVP with def2-SVP on C and H. So were that path's intermediates, and the reactants' complex and the deepest one where the potential binds them by over 34 kJ/mol, in one whole spin. That functional also gave the harmonic vibrations (by finite differences), the dipoles, the Mayer bond orders and the Hirshfeld charges, whose free atoms are spherical, spin-restricted Hartree–Fock ones.", "energies": "Single points on those structures in def2-TZVPD, with no counterpoise correction. ωB97M-V is the main method, and each molecule has the spin that is lowest in it. Open shells are unrestricted, and so is a singlet saddle, pair's complex or molecule with a partly filled d shell, where ωB97X-D3(BJ) finds that lower. Those states were tested for stability only in that functional, from which the others start. The d⁰ molecules of Cr, Ru and Os were tested too, unless a doubt says otherwise, but are taken as open shells only where all four functionals prefer that by 8 kJ/mol or more, since exact exchange favours it. Other singlet molecules are restricted and untested. r²SCAN has no exact exchange, and usually puts barriers too low. Spin–orbit coupling is left out, but for the levels of free O, OH and halogen atoms, which are from separate first-order PBE0 runs in our DFT code.", "CCSD(T)": "On restricted Hartree–Fock orbitals with a frozen core, in def2-TZVPP, plus MP2's change on going to def2-QZVPP. It isn't extrapolated to a complete basis. Transition metals' outer s and p shells, and the d shells of Ga to Br and In to I, are correlated in these valence bases with no counterpoise correction, which overbinds their saddles and complexes (by up to 26 kJ/mol, or 39%, in a few tests in MP2).", "thermal_terms": "Ideal gases at 1 bar, of rigid rotors with unscaled harmonic vibrations, each in one conformer. The entropy of modes under about 100 cm⁻¹ is damped by Grimme's formula. All the methods share these terms.", "rates": "Transition-state theory from the free reactants over each saddle, with Eckart's tunnelling. That is in series with their meeting, as hard spheres 5 Å across, and with the products' parting, by detailed balance with such a meeting (or for a single product, with its falling apart at kT/h). They're forward rates, in the limit of high pressure, with any complex in a steady state. An error of 10 kJ/mol changes one eightfold at 300 °C. The shared entropies' error can be tenfold too, and isn't in the spread."}, "known_errors": ["Against measurements on small molecules, ωB97M-V missed three of our five marks. Its reaction enthalpies are off by 7 kJ/mol on average (8%) in 27 cases with no transition metal, which passed, and by 20 (24%) in 14 with one, which missed. Its 16 rates of abstraction are off threefold on average, which passed. Its 12 other rates are off twentyfold, and their changes between like cases by 106%, which missed. The worst are its only two of transition metals: Ti(NMe2)4 with NH3 is ten million times too slow, for no known reason, and Fe(CO)4 with H2, which changes spin, 20,000 times too fast. Its 20 activation energies are off by 7 kJ/mol (42%), which missed. In that order CCSD(T), which lacks that Ti case, is off by 6%, 16%, elevenfold, eightfold and 21%. Four more cases have no calculated rate. Nearly all the rates are of silanes and germanes, and none is of Mo, W, Ru, Rh or Ir, nor of an exchange between centres, a silylation, an addition to an oxo or a transfer of O.", "In 47 random cases with a rate, most of them small, a separate search from other random starts gave one over ten times higher in 1 (2%), by 300,000 times, and over ten times lower in 2.", "DFT refines only the potential's lowest saddle for a stage, unless that fails. "], "molecules": {"TiI4": {"spin": "singlet", "reacting_bonds": ["Ti–I 2.49 Å, order 1.33"], "dipole_D": 0.0, "symmetry_number": 12}, "Si2H6": {"spin": "singlet", "reacting_bonds": ["Si–Si 2.33 Å, order 0.95"], "charges_e": ["Si +0.20"], "dipole_D": 0.0, "symmetry_number": 6}, "Ti(SiH3)I3": {"spin": "singlet", "reacting_bonds": ["Ti–Si 2.50 Å, order 0.95"], "dipole_D": 0.22, "symmetry_number": 3}, "SiH3I": {"spin": "singlet", "reacting_bonds": ["Si–I 2.42 Å, order 1.14"], "charges_e": ["Si +0.28"], "dipole_D": 1.18, "symmetry_number": 3}}, "reaction_enthalpy_at_298_K_kJ_mol": {"ωB97M-V": 56.6, "PBE0-D3(BJ)": 79.9, "r²SCAN-D4": 94.5, "CCSD(T)": 84.5, "range": "37.9 kJ/mol, 48% of their mean size", "signs": "agree"}, "of_which_zero_point_kJ_mol": 1.4, "reaction_entropy_at_298_K_J_mol_K": 20.7, "ωB97M-V_reaction_free_energy_at_1_bar_kJ_mol": {"100 °C": 48.9, "200 °C": 46.7, "300 °C": 44.6, "400 °C": 42.4}, "paths": [{"whole_spin": "singlet", "tries": 192, "path": "The lowest found. A lower one may exist.", "stages": [{"saddle_between": "the reactants' complex and the products' complex, by descents in DFT", "imaginary_mode_cm-1": "212i", "enthalpy_over_the_free_reactants_at_298_K_kJ_mol": {"ωB97M-V": 149.1, "PBE0-D3(BJ)": 132.3, "r²SCAN-D4": 163.2, "CCSD(T)": 157.2, "range": "30.9 kJ/mol, 21% of their mean size", "signs": "agree"}, "of_which_zero_point_kJ_mol": 5.9, "entropy_at_298_K_J_mol_K": -167.9, "parting": ["Ti–I 2.72 Å, order 0.73", "Si–Si 2.73 Å, order 0.34"], "forming": ["Ti–Si 2.51 Å, order 0.77", "Si–I 2.63 Å, order 0.69"], "other_bonds_between_the_two": ["Ti–H 2.12 Å, order 0.21", "Ti–Si 2.89 Å, order 0.28"], "charge_on_the_first_reactants_atoms_e": -0.04, "structure_Å": "Ti 0.00 0.00 0.00; I 0.89 -1.78 -1.57; I -2.44 -0.63 0.39; I -0.35 2.09 -1.41; I 0.69 -1.23 2.32; Si 1.75 1.51 0.97; H 2.70 1.15 2.05; H 2.05 0.52 -0.16; H 1.99 2.91 0.56; Si -0.39 1.15 2.62; H -1.37 0.59 3.59; H -1.17 2.04 1.73; H 0.67 1.90 3.35"}]}], "rates": {"°C": [100, 200, 300, 400], "log10_rate_constant_cm3_per_molecule_and_s": {"ωB97M-V": [-36.0, -31.4, -28.4, -26.2], "PBE0-D3(BJ)": [-33.7, -29.6, -26.9, -24.9], "r²SCAN-D4": [-38.0, -33.0, -29.7, -27.3], "CCSD(T)": [-37.2, -32.3, -29.1, -26.9], "range": [4.3, 3.4, 2.8, 2.4]}, "ωB97M-V_log10_chance_per_collision": [-26.5, -22.0, -19.0, -16.8], "ωB97M-V_limited_at_300_°C_by": "a saddle", "ωB97M-V_tunnelling_factor_at_the_highest_saddle": [1.0, 1.0, 1.0, 1.0]}, "notes_on_the_results": {"doubts": ["TiI4 didn't converge in PW6B95-D3(BJ)."]}, "run_times": ["search over shapes, conformers and spins, with the learned potential OrbMol-v2, 4 runs (5 to 8 atoms): 15 to 22 s each on 4 vCPUs (AMD EPYC, Intel Xeon).", "ωB97X-D3(BJ) relaxations and vibrations, and single points in four functionals, in PySCF, 2 runs (5 to 8 atoms): 857 to 1,523 s each on 8 vCPUs (AMD EPYC, Intel Xeon).", "ωB97X-D3(BJ) relaxations and vibrations, and single points in four functionals, in PySCF, 2 runs (5 to 8 atoms): 50 to 60 s each on 4 vCPUs (AMD EPYC).", "search for a reaction's path, with the learned potential OrbMol-v2, 2 runs (13 atoms): 131 to 424 s each on 16 vCPUs (AMD EPYC, Intel Xeon).", "ωB97X-D3(BJ) saddle search and vibrations, and single points in four functionals, in PySCF (13 atoms): 3,999 s on 16 vCPUs (AMD EPYC).", "CCSD(T) in a triple-zeta basis, and MP2 in that and a quadruple-zeta one, in PySCF (13 atoms): 9,764 s on 32 vCPUs (AMD EPYC).", "CCSD(T) in a triple-zeta basis, and MP2 in that and a quadruple-zeta one, in PySCF, 2 runs (5 to 8 atoms): 2,468 to 2,501 s each on 16 vCPUs (AMD EPYC).", "CCSD(T) in a triple-zeta basis, and MP2 in that and a quadruple-zeta one, in PySCF, 2 runs (5 to 8 atoms): 39 to 59 s each on 4 vCPUs (AMD EPYC)."]}